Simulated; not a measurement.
{"series": "Adsorption of the compounds SiX4 on 4H-SiC(0001), with one H on each top Si atom, beyond DFT", "what_changes": "the ligands", "about": "These values are gathered from the members' own records, and the series may have further members that aren't given here. A pair of members is compared in the methods that have both. The methods disagree on it if two put it in opposite orders, each by more than any stated margin, and it's otherwise too close to tell if one is within that margin. Signs are counted likewise. A percentage is null where the mean size is within the margin. Agreement between methods doesn't show that they're right.", "quantities": [{"quantity": "adsorption energy, in eV", "methods_and_checks": ["Plane-wave PAW DFT, with one adsorbate in a periodic slab's cell. A learned potential proposed the poses, r²SCAN+rVV10 relaxed the best, and the other functionals took its lowest structure, which they relaxed again on metals and left as it was elsewhere, so another form may be lower in them. Each value is for the lowest structure found in which the adsorbate stays whole, counted from the clean slab and the free adsorbate, and is negative for binding. A member that reacted in every start, or in effect in its lowest structure, is missing. Reactions weren't searched for and no barrier was calculated, so a member with no remark on a lower product may be only metastable too. Members can also differ in their cell, as each one's coverage shows, and unlike surfaces in their slab's thickness and in how fully they're ended. The methods beyond DFT are single points on r²SCAN+rVV10's structures. The RPA takes the whole slab and PBEsol's orbitals, and rSE adds renormalised single excitations. A CCSD(T)-corrected value is RPA+rSE's on the slab, or failing that r²SCAN+rVV10's, plus CCSD(T)'s difference from it on a capped cluster."], "members": [{"member": "SiH4", "note": "1.0 per nm²; no bond to the surface; in r²SCAN+rVV10 its class is unchecked against measurements; in CCSD(T) its class is unchecked against measurements", "CCSD(T)-corrected": -0.12, "RPA+rSE": -0.12, "RPA": -0.09, "r²SCAN+rVV10": -0.13, "rev-vdW-DF2": -0.14, "RPBE-D3": -0.15, "HSE06-D3": -0.21, "ωB97M-V": -0.17}, {"member": "SiCl4", "note": "1.0 per nm²; no bond to the surface; in r²SCAN+rVV10 its class is unchecked against measurements; in CCSD(T) its class is unchecked against measurements; a value beyond DFT has a doubt", "CCSD(T)-corrected": -0.26, "RPA+rSE": -0.25, "RPA": -0.21, "r²SCAN+rVV10": -0.28, "rev-vdW-DF2": -0.28, "RPBE-D3": -0.31, "HSE06-D3": -0.44, "ωB97M-V": -0.36}], "agreement": {"margin": 0.05, "all methods": {"on_each_member's_sign": {"agree": 2, "disagree": 0}, "on_each_pair's_order": {"agree": 1, "disagree": 0}}, "RPA+rSE against CCSD(T)-corrected": {"on_each_member's_sign": {"agree": 2, "disagree": 0}, "on_each_pair's_order": {"agree": 1, "disagree": 0}, "mean_difference": 0.005, "mean_absolute_difference_as_percent_of_the_mean_size": 2.6, "mean_absolute_difference_in_changes_between_members_as_percent_of_their_mean_size": 7.1}, "RPA against CCSD(T)-corrected": {"on_each_member's_sign": {"agree": 2, "disagree": 0}, "on_each_pair's_order": {"agree": 1, "disagree": 0}, "mean_difference": 0.04, "mean_absolute_difference_as_percent_of_the_mean_size": 21.1, "mean_absolute_difference_in_changes_between_members_as_percent_of_their_mean_size": 14.3}, "r²SCAN+rVV10 against CCSD(T)-corrected": {"on_each_member's_sign": {"agree": 2, "disagree": 0}, "on_each_pair's_order": {"agree": 1, "disagree": 0}, "mean_difference": -0.015, "mean_absolute_difference_as_percent_of_the_mean_size": 7.9, "mean_absolute_difference_in_changes_between_members_as_percent_of_their_mean_size": 7.1}, "rev-vdW-DF2 against CCSD(T)-corrected": {"on_each_member's_sign": {"agree": 2, "disagree": 0}, "on_each_pair's_order": {"agree": 1, "disagree": 0}, "mean_difference": -0.02, "mean_absolute_difference_as_percent_of_the_mean_size": 10.5, "mean_absolute_difference_in_changes_between_members_as_percent_of_their_mean_size": 0.0}, "RPBE-D3 against CCSD(T)-corrected": {"on_each_member's_sign": {"agree": 2, "disagree": 0}, "on_each_pair's_order": {"agree": 1, "disagree": 0}, "mean_difference": -0.04, "mean_absolute_difference_as_percent_of_the_mean_size": 21.1, "mean_absolute_difference_in_changes_between_members_as_percent_of_their_mean_size": 14.3}, "HSE06-D3 against CCSD(T)-corrected": {"on_each_member's_sign": {"agree": 2, "disagree": 0}, "on_each_pair's_order": {"agree": 1, "disagree": 0}, "mean_difference": -0.135, "mean_absolute_difference_as_percent_of_the_mean_size": 71.1, "mean_absolute_difference_in_changes_between_members_as_percent_of_their_mean_size": 64.3}, "ωB97M-V against CCSD(T)-corrected": {"on_each_member's_sign": {"agree": 2, "disagree": 0}, "on_each_pair's_order": {"agree": 1, "disagree": 0}, "mean_difference": -0.075, "mean_absolute_difference_as_percent_of_the_mean_size": 39.5, "mean_absolute_difference_in_changes_between_members_as_percent_of_their_mean_size": 35.7}}}]}